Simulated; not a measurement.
{"title": "Electromigration through the bulk of Rh2Si: activation energies and diffusion coefficients", "crystal": {"formula": "Rh2Si", "structure": "space group Pnma", "space group": "Pnma (62)", "r²SCAN conventional cell's edges in Å, and its angles": [5.46, 3.923, 7.362, 90.0, 90.0, 90.0]}, "method": "Plane-wave PAW DFT in our DFT code, in a periodic cell of 96 sites, at the perfect crystal's lattice at 0 K, with no spin–orbit coupling or zero-point energy. The learned potential PET-MAD proposed the starting structures, and gives none of the values. Structures and vibrations are r²SCAN's, without spin, with 0.25 eV of Gaussian smearing and k-points about 0.23 Å⁻¹ apart. Energies are single points on an interpolated mesh that is three times as fine, extrapolated from 0.15 eV of smearing to none, each with a search for lower electronic and magnetic states at 0.40 Å⁻¹. PBEsol and RPBE take those structures, scaled to their own volumes of the crystal. The smooth cutoff's middle is 450 eV in r²SCAN and 360 eV in the others. Each energy is corrected to zero pressure, by r²SCAN's stress and bulk modulus. Saddles are from climbing-image elastic bands, and each carrier counts only the lowest routes that were found.", "lab_check": "This method missed its lab check. The main method differed from the measured values of 12 energies of vacancies' formation and migration by 12% on average; 5 elements' activation energies of self-diffusion by 3% on average; 5 elements' diffusion coefficients at high temperatures by a factor of 6.9 on average (all too low); 7 tracers' activation energies in compounds by 27% on average (5 too high); and 4 tracers' diffusion coefficients in compounds by a factor of 110 on average (all too low). Those are in Al, Co, Cu, Mo, MoSi2, Ni2Si, Ni3Al, NiAl, TiAl and W, and we found no firm value for Ru, Rh or Ir. Only the compounds' tracers were outside our limits. Compounds were taken as exactly stoichiometric, though a slight excess of one element can move their energies by more than these misses.", "our_tests": "In r²SCAN, in five or six crystals of high symmetry, cells of over twice the size moved 24 single defects' formation energies by 2% on average (0.13 eV at most), and 10 vacancies' barriers by 2% (0.08 eV). One of those cells' 9 searches for an interstitial missed its lowest form, by 0.2 eV. Denser k-points moved such energies by under 1% on average, and prefactors by up to threefold. A second search, on another potential, repeated 20 of 20 defects' barriers, and VASP's single points differed on 13 by under 1% on average (0.04 eV at most). A search can still miss a lower form or route. ", "about": "A current moves atoms by biasing their diffusion, and this gives that diffusion through the bulk, from the listed carriers alone. Their walks' count of parallel paths can be threefold off. A narrow line's surfaces and boundaries are usually faster. An activation energy is the slope of an Arrhenius plot at 300 °C, and includes the carrier's formation. An element's D is its drift speed under a unit force on its atoms, times kT. It counts only net transport. Cycles that swap like atoms add nothing to it, so a tracer can diffuse many times faster, with a lower activation energy. The faster element's drift first changes the composition, while a void needs whole formula units to leave, whose D is that with the composition kept. The divacancy has one vacancy of each element, and an antisite's vacancy is on the sites that the antisite has joined. Defects are dilute and in equilibrium, which a real film may be far from at 400 °C or less. All methods take their entropies from r²SCAN's classical harmonic vibrations, with any under 1.0 THz raised to that, and with an even thermal expansion to first order. Electrons' and spins' entropies are left out. A compound's formation energies are effective ones: the slope of the Arrhenius plot of a defect's number at 300 °C, at a fixed composition, which is about zero for the defect that holds an excess. An excess of either element is held in solution, though a real crystal may shed it as another phase. The temperatures stand for a working chip, an accelerated test and the hottest step in making its wiring, at zero pressure. The current's force isn't calculated here.", "by composition": {"stoichiometric": {"along a": {"each carrier's activation energy at its limiting saddle, eV": {"Rh vacancy": {"r²SCAN": 2.96, "PBEsol": 3.23, "RPBE": 2.73}, "Si vacancy": {"r²SCAN": 4.06, "PBEsol": 4.51, "RPBE": 3.79}, "Rh antisite with a vacancy": {"r²SCAN": 5.33, "PBEsol": 5.87, "RPBE": 4.97}, "Si antisite with a vacancy": {"r²SCAN": 5.21, "PBEsol": 5.26, "RPBE": 4.81}, "divacancy": {"r²SCAN": 4.05, "PBEsol": 4.41, "RPBE": 3.76}, "Rh interstitial": {"r²SCAN": 4.7, "PBEsol": 4.85, "RPBE": 4.34}, "Si interstitial": {"r²SCAN": 4.7, "PBEsol": 4.68, "RPBE": 4.33}}, "Rh": {"set mainly, in r²SCAN at 300 °C, by the": "Rh vacancy", "activation energy, eV": {"r²SCAN": 2.96, "PBEsol": 3.23, "RPBE": 2.73, "spread": "0.50 eV, or 17% of their mean size"}, "r²SCAN prefactor, cm²/s": 0.2, "r²SCAN activation volume, in atoms' volumes": 0.85, "log10 of D, in cm²/s": {"100 °C": {"r²SCAN": -40.6, "PBEsol": -44.3, "RPBE": -37.6, "spread": 6.7}, "300 °C": {"r²SCAN": -26.6, "PBEsol": -29.1, "RPBE": -24.7, "spread": 4.4}, "400 °C": {"r²SCAN": -22.8, "PBEsol": -24.8, "RPBE": -21.1, "spread": 3.7}}}, "Si": {"set mainly, in r²SCAN at 300 °C, by the": "divacancy", "shares in that control, as d ln D / d ln(the carrier's rate)": {"Si vacancy": 0.35, "divacancy": 0.65}, "activation energy, eV": {"r²SCAN": 4.08, "PBEsol": 4.47, "RPBE": 3.8, "spread": "0.67 eV, or 16% of their mean size"}, "r²SCAN prefactor, cm²/s": 2.0, "r²SCAN activation volume, in atoms' volumes": 1.28, "log10 of D, in cm²/s": {"100 °C": {"r²SCAN": -54.9, "PBEsol": -59.9, "RPBE": -51.1, "spread": 8.8}, "300 °C": {"r²SCAN": -35.7, "PBEsol": -39.0, "RPBE": -33.2, "spread": 5.8}, "400 °C": {"r²SCAN": -30.4, "PBEsol": -33.1, "RPBE": -28.2, "spread": 4.9}}}, "whole formula units": {"set mainly, in r²SCAN at 300 °C, by the": "divacancy", "shares in that control, as d ln D / d ln(the carrier's rate)": {"Si vacancy": 0.35, "divacancy": 0.65}, "activation energy, eV": {"r²SCAN": 4.08, "PBEsol": 4.47, "RPBE": 3.8, "spread": "0.67 eV, or 16% of their mean size"}, "r²SCAN prefactor, cm²/s": 5.0, "r²SCAN activation volume, in atoms' volumes": 1.28, "log10 of D, in cm²/s": {"100 °C": {"r²SCAN": -54.4, "PBEsol": -59.5, "RPBE": -50.6, "spread": 8.9}, "300 °C": {"r²SCAN": -35.2, "PBEsol": -38.5, "RPBE": -32.7, "spread": 5.8}, "400 °C": {"r²SCAN": -29.9, "PBEsol": -32.6, "RPBE": -27.8, "spread": 4.8}}}}, "along b": {"each carrier's activation energy at its limiting saddle, eV": {"Rh vacancy": {"r²SCAN": 2.34, "PBEsol": 2.56, "RPBE": 2.17}, "Si vacancy": {"r²SCAN": 4.35, "PBEsol": 4.6, "RPBE": 4.06}, "Rh antisite with a vacancy": {"r²SCAN": 5.23, "PBEsol": 5.72, "RPBE": 4.88}, "Si antisite with a vacancy": {"r²SCAN": 4.9, "PBEsol": 4.97, "RPBE": 4.57}, "divacancy": {"r²SCAN": 3.81, "PBEsol": 4.28, "RPBE": 3.55}, "Rh interstitial": {"r²SCAN": 4.46, "PBEsol": 4.63, "RPBE": 4.11}, "Si interstitial": {"r²SCAN": 4.36, "PBEsol": 4.36, "RPBE": 4.01}}, "Rh": {"set mainly, in r²SCAN at 300 °C, by the": "Rh vacancy", "activation energy, eV": {"r²SCAN": 2.34, "PBEsol": 2.56, "RPBE": 2.17, "spread": "0.39 eV, or 16% of their mean size"}, "r²SCAN prefactor, cm²/s": 0.03, "r²SCAN activation volume, in atoms' volumes": 0.71, "log10 of D, in cm²/s": {"100 °C": {"r²SCAN": -33.1, "PBEsol": -36.1, "RPBE": -30.8, "spread": 5.3}, "300 °C": {"r²SCAN": -22.0, "PBEsol": -24.0, "RPBE": -20.6, "spread": 3.4}, "400 °C": {"r²SCAN": -19.0, "PBEsol": -20.7, "RPBE": -17.8, "spread": 2.9}}}, "Si": {"set mainly, in r²SCAN at 300 °C, by the": "divacancy", "activation energy, eV": {"r²SCAN": 3.81, "PBEsol": 4.32, "RPBE": 3.56, "spread": "0.76 eV, or 20% of their mean size"}, "r²SCAN prefactor, cm²/s": 0.4, "r²SCAN activation volume, in atoms' volumes": 1.24, "log10 of D, in cm²/s": {"100 °C": {"r²SCAN": -51.9, "PBEsol": -58.0, "RPBE": -48.5, "spread": 9.5}, "300 °C": {"r²SCAN": -34.0, "PBEsol": -37.7, "RPBE": -31.7, "spread": 6.0}, "400 °C": {"r²SCAN": -29.0, "PBEsol": -32.1, "RPBE": -27.1, "spread": 5.0}}}, "whole formula units": {"set mainly, in r²SCAN at 300 °C, by the": "divacancy", "activation energy, eV": {"r²SCAN": 3.81, "PBEsol": 4.32, "RPBE": 3.56, "spread": "0.76 eV, or 20% of their mean size"}, "r²SCAN prefactor, cm²/s": 1.0, "r²SCAN activation volume, in atoms' volumes": 1.24, "log10 of D, in cm²/s": {"100 °C": {"r²SCAN": -51.5, "PBEsol": -57.6, "RPBE": -48.0, "spread": 9.6}, "300 °C": {"r²SCAN": -33.5, "PBEsol": -37.2, "RPBE": -31.2, "spread": 6.0}, "400 °C": {"r²SCAN": -28.5, "PBEsol": -31.6, "RPBE": -26.6, "spread": 5.0}}}}, "along c": {"each carrier's activation energy at its limiting saddle, eV": {"Rh vacancy": {"r²SCAN": 2.96, "PBEsol": 3.23, "RPBE": 2.73}, "Si vacancy": {"r²SCAN": 4.59, "PBEsol": 4.92, "RPBE": 4.26}, "Rh antisite with a vacancy": {"r²SCAN": 5.61, "PBEsol": 6.16, "RPBE": 5.24}, "Si antisite with a vacancy": {"r²SCAN": 5.07, "PBEsol": 5.2, "RPBE": 4.69}, "divacancy": {"r²SCAN": 4.05, "PBEsol": 4.41, "RPBE": 3.76}, "Rh interstitial": {"r²SCAN": 4.69, "PBEsol": 4.9, "RPBE": 4.33}, "Si interstitial": {"r²SCAN": 5.04, "PBEsol": 5.03, "RPBE": 4.61}}, "Rh": {"set mainly, in r²SCAN at 300 °C, by the": "Rh vacancy", "activation energy, eV": {"r²SCAN": 2.95, "PBEsol": 3.21, "RPBE": 2.72, "spread": "0.49 eV, or 17% of their mean size"}, "r²SCAN prefactor, cm²/s": 0.3, "r²SCAN activation volume, in atoms' volumes": 0.85, "log10 of D, in cm²/s": {"100 °C": {"r²SCAN": -40.3, "PBEsol": -44.1, "RPBE": -37.3, "spread": 6.8}, "300 °C": {"r²SCAN": -26.4, "PBEsol": -28.9, "RPBE": -24.4, "spread": 4.5}, "400 °C": {"r²SCAN": -22.6, "PBEsol": -24.7, "RPBE": -20.9, "spread": 3.8}}}, "Si": {"set mainly, in r²SCAN at 300 °C, by the": "divacancy", "activation energy, eV": {"r²SCAN": 4.04, "PBEsol": 4.4, "RPBE": 3.75, "spread": "0.65 eV, or 16% of their mean size"}, "r²SCAN prefactor, cm²/s": 0.5, "r²SCAN activation volume, in atoms' volumes": 1.28, "log10 of D, in cm²/s": {"100 °C": {"r²SCAN": -55.0, "PBEsol": -59.8, "RPBE": -51.1, "spread": 8.7}, "300 °C": {"r²SCAN": -35.9, "PBEsol": -39.1, "RPBE": -33.4, "spread": 5.7}, "400 °C": {"r²SCAN": -30.6, "PBEsol": -33.3, "RPBE": -28.5, "spread": 4.8}}}, "whole formula units": {"set mainly, in r²SCAN at 300 °C, by the": "divacancy", "activation energy, eV": {"r²SCAN": 4.04, "PBEsol": 4.4, "RPBE": 3.75, "spread": "0.65 eV, or 16% of their mean size"}, "r²SCAN prefactor, cm²/s": 1.0, "r²SCAN activation volume, in atoms' volumes": 1.28, "log10 of D, in cm²/s": {"100 °C": {"r²SCAN": -54.5, "PBEsol": -59.3, "RPBE": -50.6, "spread": 8.7}, "300 °C": {"r²SCAN": -35.4, "PBEsol": -38.6, "RPBE": -32.9, "spread": 5.7}, "400 °C": {"r²SCAN": -30.1, "PBEsol": -32.8, "RPBE": -28.0, "spread": 4.8}}}}}, "0.2 at.% more Rh": {"along a": {"each carrier's activation energy at its limiting saddle, eV": {"Rh vacancy": {"r²SCAN": 3.43, "PBEsol": 3.74, "RPBE": 3.18}, "Si vacancy": {"r²SCAN": 3.11, "PBEsol": 3.48, "RPBE": 2.9}, "Rh antisite with a vacancy": {"r²SCAN": 2.97, "PBEsol": 3.3, "RPBE": 2.75}, "Si antisite with a vacancy": {"r²SCAN": 7.1, "PBEsol": 7.31, "RPBE": 6.59}, "divacancy": {"r²SCAN": 3.58, "PBEsol": 3.9, "RPBE": 3.32}, "Rh interstitial": {"r²SCAN": 4.23, "PBEsol": 4.34, "RPBE": 3.89}, "Si interstitial": {"r²SCAN": 5.64, "PBEsol": 5.71, "RPBE": 5.22}}, "Rh": {"set mainly, in r²SCAN at 300 °C, by the": "Rh vacancy", "activation energy, eV": {"r²SCAN": 3.39, "PBEsol": 3.72, "RPBE": 3.16, "spread": "0.56 eV, or 16% of their mean size"}, "r²SCAN prefactor, cm²/s": 0.8, "r²SCAN activation volume, in atoms' volumes": 1.02, "log10 of D, in cm²/s": {"100 °C": {"r²SCAN": -44.8, "PBEsol": -49.4, "RPBE": -41.9, "spread": 7.5}, "300 °C": {"r²SCAN": -29.8, "PBEsol": -32.6, "RPBE": -27.6, "spread": 5.0}, "400 °C": {"r²SCAN": -25.4, "PBEsol": -27.7, "RPBE": -23.5, "spread": 4.2}}}, "Si": {"set mainly, in r²SCAN at 300 °C, by the": "Si vacancy", "activation energy, eV": {"r²SCAN": 3.06, "PBEsol": 3.4, "RPBE": 2.85, "spread": "0.55 eV, or 18% of their mean size"}, "r²SCAN prefactor, cm²/s": 0.003, "r²SCAN activation volume, in atoms' volumes": 0.92, "log10 of D, in cm²/s": {"100 °C": {"r²SCAN": -43.8, "PBEsol": -48.5, "RPBE": -40.9, "spread": 7.6}, "300 °C": {"r²SCAN": -29.5, "PBEsol": -32.6, "RPBE": -27.6, "spread": 5.0}, "400 °C": {"r²SCAN": -25.5, "PBEsol": -28.2, "RPBE": -23.9, "spread": 4.3}}}, "whole formula units": {"set mainly, in r²SCAN at 300 °C, by the": "Rh vacancy", "activation energy, eV": {"r²SCAN": 3.36, "PBEsol": 3.65, "RPBE": 3.09, "spread": "0.56 eV, or 17% of their mean size"}, "r²SCAN prefactor, cm²/s": 0.6, "r²SCAN activation volume, in atoms' volumes": 1.02, "log10 of D, in cm²/s": {"100 °C": {"r²SCAN": -45.3, "PBEsol": -50.0, "RPBE": -42.2, "spread": 7.8}, "300 °C": {"r²SCAN": -29.8, "PBEsol": -32.7, "RPBE": -27.7, "spread": 5.0}, "400 °C": {"r²SCAN": -25.5, "PBEsol": -28.0, "RPBE": -23.7, "spread": 4.3}}}}, "along b": {"each carrier's activation energy at its limiting saddle, eV": {"Rh vacancy": {"r²SCAN": 2.81, "PBEsol": 3.07, "RPBE": 2.61}, "Si vacancy": {"r²SCAN": 3.41, "PBEsol": 3.58, "RPBE": 3.17}, "Rh antisite with a vacancy": {"r²SCAN": 2.87, "PBEsol": 3.15, "RPBE": 2.66}, "Si antisite with a vacancy": {"r²SCAN": 6.79, "PBEsol": 7.02, "RPBE": 6.35}, "divacancy": {"r²SCAN": 3.34, "PBEsol": 3.76, "RPBE": 3.11}, "Rh interstitial": {"r²SCAN": 3.99, "PBEsol": 4.11, "RPBE": 3.67}, "Si interstitial": {"r²SCAN": 5.3, "PBEsol": 5.39, "RPBE": 4.9}}, "Rh": {"set mainly, in r²SCAN at 300 °C, by the": "Rh vacancy", "activation energy, eV": {"r²SCAN": 2.81, "PBEsol": 3.07, "RPBE": 2.61, "spread": "0.46 eV, or 16% of their mean size"}, "r²SCAN prefactor, cm²/s": 0.3, "r²SCAN activation volume, in atoms' volumes": 0.89, "log10 of D, in cm²/s": {"100 °C": {"r²SCAN": -38.5, "PBEsol": -42.1, "RPBE": -35.9, "spread": 6.2}, "300 °C": {"r²SCAN": -25.3, "PBEsol": -27.6, "RPBE": -23.6, "spread": 4.0}, "400 °C": {"r²SCAN": -21.6, "PBEsol": -23.6, "RPBE": -20.2, "spread": 3.4}}}, "Si": {"set mainly, in r²SCAN at 300 °C, by the": "Rh antisite with a vacancy", "activation energy, eV": {"r²SCAN": 2.97, "PBEsol": 3.2, "RPBE": 2.79, "spread": "0.40 eV, or 14% of their mean size"}, "r²SCAN prefactor, cm²/s": 0.0001, "r²SCAN activation volume, in atoms' volumes": 0.9, "log10 of D, in cm²/s": {"100 °C": {"r²SCAN": -43.7, "PBEsol": -47.5, "RPBE": -40.9, "spread": 6.6}, "300 °C": {"r²SCAN": -30.0, "PBEsol": -32.6, "RPBE": -28.2, "spread": 4.4}, "400 °C": {"r²SCAN": -26.1, "PBEsol": -28.4, "RPBE": -24.4, "spread": 4.0}}}, "whole formula units": {"set mainly, in r²SCAN at 300 °C, by the": "Rh antisite with a vacancy", "activation energy, eV": {"r²SCAN": 2.97, "PBEsol": 3.2, "RPBE": 2.79, "spread": "0.40 eV, or 14% of their mean size"}, "r²SCAN prefactor, cm²/s": 0.0004, "r²SCAN activation volume, in atoms' volumes": 0.9, "log10 of D, in cm²/s": {"100 °C": {"r²SCAN": -43.2, "PBEsol": -47.1, "RPBE": -40.4, "spread": 6.7}, "300 °C": {"r²SCAN": -29.6, "PBEsol": -32.2, "RPBE": -27.7, "spread": 4.5}, "400 °C": {"r²SCAN": -25.6, "PBEsol": -27.9, "RPBE": -24.0, "spread": 3.9}}}}, "along c": {"each carrier's activation energy at its limiting saddle, eV": {"Rh vacancy": {"r²SCAN": 3.43, "PBEsol": 3.74, "RPBE": 3.18}, "Si vacancy": {"r²SCAN": 3.65, "PBEsol": 3.9, "RPBE": 3.37}, "Rh antisite with a vacancy": {"r²SCAN": 3.24, "PBEsol": 3.59, "RPBE": 3.01}, "Si antisite with a vacancy": {"r²SCAN": 6.97, "PBEsol": 7.25, "RPBE": 6.47}, "divacancy": {"r²SCAN": 3.58, "PBEsol": 3.9, "RPBE": 3.32}, "Rh interstitial": {"r²SCAN": 4.21, "PBEsol": 4.39, "RPBE": 3.88}, "Si interstitial": {"r²SCAN": 5.99, "PBEsol": 6.05, "RPBE": 5.5}}, "Rh": {"set mainly, in r²SCAN at 300 °C, by the": "Rh vacancy", "activation energy, eV": {"r²SCAN": 3.42, "PBEsol": 3.73, "RPBE": 3.17, "spread": "0.56 eV, or 16% of their mean size"}, "r²SCAN prefactor, cm²/s": 3.0, "r²SCAN activation volume, in atoms' volumes": 1.04, "log10 of D, in cm²/s": {"100 °C": {"r²SCAN": -45.8, "PBEsol": -50.1, "RPBE": -42.4, "spread": 7.7}, "300 °C": {"r²SCAN": -29.7, "PBEsol": -32.5, "RPBE": -27.4, "spread": 5.1}, "400 °C": {"r²SCAN": -25.2, "PBEsol": -27.6, "RPBE": -23.3, "spread": 4.3}}}, "Si": {"set mainly, in r²SCAN at 300 °C, by the": "Rh antisite with a vacancy", "activation energy, eV": {"r²SCAN": 3.28, "PBEsol": 3.67, "RPBE": 3.08, "spread": "0.59 eV, or 18% of their mean size"}, "r²SCAN prefactor, cm²/s": 0.001, "r²SCAN activation volume, in atoms' volumes": 0.96, "log10 of D, in cm²/s": {"100 °C": {"r²SCAN": -47.1, "PBEsol": -51.8, "RPBE": -44.0, "spread": 7.8}, "300 °C": {"r²SCAN": -31.7, "PBEsol": -34.8, "RPBE": -29.7, "spread": 5.1}, "400 °C": {"r²SCAN": -27.4, "PBEsol": -29.9, "RPBE": -25.6, "spread": 4.3}}}, "whole formula units": {"set mainly, in r²SCAN at 300 °C, by the": "Rh antisite with a vacancy", "activation energy, eV": {"r²SCAN": 3.29, "PBEsol": 3.67, "RPBE": 3.08, "spread": "0.59 eV, or 18% of their mean size"}, "r²SCAN prefactor, cm²/s": 0.004, "r²SCAN activation volume, in atoms' volumes": 0.96, "log10 of D, in cm²/s": {"100 °C": {"r²SCAN": -46.7, "PBEsol": -51.4, "RPBE": -43.6, "spread": 7.8}, "300 °C": {"r²SCAN": -31.3, "PBEsol": -34.3, "RPBE": -29.2, "spread": 5.1}, "400 °C": {"r²SCAN": -27.0, "PBEsol": -29.5, "RPBE": -25.2, "spread": 4.3}}}}}, "0.2 at.% more Si": {"along a": {"each carrier's activation energy at its limiting saddle, eV": {"Rh vacancy": {"r²SCAN": 2.05, "PBEsol": 2.35, "RPBE": 1.89}, "Si vacancy": {"r²SCAN": 5.87, "PBEsol": 6.26, "RPBE": 5.48}, "Rh antisite with a vacancy": {"r²SCAN": 9.87, "PBEsol": 10.25, "RPBE": 9.2}, "Si antisite with a vacancy": {"r²SCAN": 1.58, "PBEsol": 1.75, "RPBE": 1.43}, "divacancy": {"r²SCAN": 4.96, "PBEsol": 5.29, "RPBE": 4.61}, "Rh interstitial": {"r²SCAN": 5.61, "PBEsol": 5.73, "RPBE": 5.18}, "Si interstitial": {"r²SCAN": 2.88, "PBEsol": 2.93, "RPBE": 2.64}}, "Rh": {"set mainly, in r²SCAN at 300 °C, by the": "Si antisite with a vacancy", "activation energy, eV": {"r²SCAN": 1.59, "PBEsol": 1.77, "RPBE": 1.45, "spread": "0.32 eV, or 20% of their mean size"}, "r²SCAN prefactor, cm²/s": 2e-05, "r²SCAN activation volume, in atoms' volumes": 0.84, "log10 of D, in cm²/s": {"100 °C": {"r²SCAN": -26.1, "PBEsol": -28.8, "RPBE": -24.2, "spread": 4.6}, "300 °C": {"r²SCAN": -18.6, "PBEsol": -20.4, "RPBE": -17.4, "spread": 3.0}, "400 °C": {"r²SCAN": -16.5, "PBEsol": -18.1, "RPBE": -15.5, "spread": 2.6}}}, "Si": {"set mainly, in r²SCAN at 300 °C, by the": "Si antisite with a vacancy", "activation energy, eV": {"r²SCAN": 1.58, "PBEsol": 1.77, "RPBE": 1.43, "spread": "0.33 eV, or 21% of their mean size"}, "r²SCAN prefactor, cm²/s": 9e-06, "r²SCAN activation volume, in atoms' volumes": 0.84, "log10 of D, in cm²/s": {"100 °C": {"r²SCAN": -26.4, "PBEsol": -29.1, "RPBE": -24.5, "spread": 4.6}, "300 °C": {"r²SCAN": -18.9, "PBEsol": -20.7, "RPBE": -17.7, "spread": 3.0}, "400 °C": {"r²SCAN": -16.9, "PBEsol": -18.4, "RPBE": -15.8, "spread": 2.6}}}, "whole formula units": {"set mainly, in r²SCAN at 300 °C, by the": "Rh vacancy", "activation energy, eV": {"r²SCAN": 2.05, "PBEsol": 2.35, "RPBE": 1.88, "spread": "0.47 eV, or 22% of their mean size"}, "r²SCAN prefactor, cm²/s": 0.002, "r²SCAN activation volume, in atoms' volumes": 0.89, "log10 of D, in cm²/s": {"100 °C": {"r²SCAN": -30.3, "PBEsol": -34.5, "RPBE": -28.2, "spread": 6.3}, "300 °C": {"r²SCAN": -20.7, "PBEsol": -23.4, "RPBE": -19.3, "spread": 4.1}, "400 °C": {"r²SCAN": -18.0, "PBEsol": -20.3, "RPBE": -16.8, "spread": 3.5}}}}, "along b": {"each carrier's activation energy at its limiting saddle, eV": {"Rh vacancy": {"r²SCAN": 1.43, "PBEsol": 1.68, "RPBE": 1.32}, "Si vacancy": {"r²SCAN": 6.17, "PBEsol": 6.36, "RPBE": 5.75}, "Rh antisite with a vacancy": {"r²SCAN": 9.77, "PBEsol": 10.1, "RPBE": 9.11}, "Si antisite with a vacancy": {"r²SCAN": 1.27, "PBEsol": 1.46, "RPBE": 1.2}, "divacancy": {"r²SCAN": 4.72, "PBEsol": 5.15, "RPBE": 4.4}, "Rh interstitial": {"r²SCAN": 5.37, "PBEsol": 5.5, "RPBE": 4.95}, "Si interstitial": {"r²SCAN": 2.54, "PBEsol": 2.61, "RPBE": 2.32}}, "Rh": {"set mainly, in r²SCAN at 300 °C, by the": "Rh vacancy", "activation energy, eV": {"r²SCAN": 1.42, "PBEsol": 1.66, "RPBE": 1.32, "spread": "0.34 eV, or 23% of their mean size"}, "r²SCAN prefactor, cm²/s": 0.0007, "r²SCAN activation volume, in atoms' volumes": 0.75, "log10 of D, in cm²/s": {"100 °C": {"r²SCAN": -22.3, "PBEsol": -25.5, "RPBE": -21.0, "spread": 4.5}, "300 °C": {"r²SCAN": -15.6, "PBEsol": -17.9, "RPBE": -14.8, "spread": 3.1}, "400 °C": {"r²SCAN": -13.8, "PBEsol": -15.7, "RPBE": -13.0, "spread": 2.7}}}, "Si": {"set mainly, in r²SCAN at 300 °C, by the": "Si antisite with a vacancy", "activation energy, eV": {"r²SCAN": 1.27, "PBEsol": 1.45, "RPBE": 1.2, "spread": "0.25 eV, or 19% of their mean size"}, "r²SCAN prefactor, cm²/s": 5e-07, "r²SCAN activation volume, in atoms' volumes": 0.82, "log10 of D, in cm²/s": {"100 °C": {"r²SCAN": -23.5, "PBEsol": -26.0, "RPBE": -22.6, "spread": 3.4}, "300 °C": {"r²SCAN": -17.5, "PBEsol": -19.2, "RPBE": -16.9, "spread": 2.3}, "400 °C": {"r²SCAN": -15.8, "PBEsol": -17.3, "RPBE": -15.3, "spread": 2.0}}}, "whole formula units": {"set mainly, in r²SCAN at 300 °C, by the": "Si antisite with a vacancy", "activation energy, eV": {"r²SCAN": 1.28, "PBEsol": 1.52, "RPBE": 1.21, "spread": "0.31 eV, or 23% of their mean size"}, "r²SCAN prefactor, cm²/s": 2e-06, "r²SCAN activation volume, in atoms' volumes": 0.81, "log10 of D, in cm²/s": {"100 °C": {"r²SCAN": -23.2, "PBEsol": -26.3, "RPBE": -22.2, "spread": 4.1}, "300 °C": {"r²SCAN": -17.1, "PBEsol": -18.9, "RPBE": -16.5, "spread": 2.4}, "400 °C": {"r²SCAN": -15.4, "PBEsol": -16.9, "RPBE": -14.9, "spread": 2.0}}}}, "along c": {"each carrier's activation energy at its limiting saddle, eV": {"Rh vacancy": {"r²SCAN": 2.05, "PBEsol": 2.35, "RPBE": 1.89}, "Si vacancy": {"r²SCAN": 6.41, "PBEsol": 6.68, "RPBE": 5.95}, "Rh antisite with a vacancy": {"r²SCAN": 10.15, "PBEsol": 10.54, "RPBE": 9.46}, "Si antisite with a vacancy": {"r²SCAN": 1.44, "PBEsol": 1.7, "RPBE": 1.31}, "divacancy": {"r²SCAN": 4.96, "PBEsol": 5.29, "RPBE": 4.61}, "Rh interstitial": {"r²SCAN": 5.59, "PBEsol": 5.78, "RPBE": 5.17}, "Si interstitial": {"r²SCAN": 3.23, "PBEsol": 3.27, "RPBE": 2.92}}, "Rh": {"set mainly, in r²SCAN at 300 °C, by the": "Si antisite with a vacancy", "activation energy, eV": {"r²SCAN": 1.4, "PBEsol": 1.68, "RPBE": 1.26, "spread": "0.42 eV, or 29% of their mean size"}, "r²SCAN prefactor, cm²/s": 9e-06, "r²SCAN activation volume, in atoms' volumes": 0.85, "log10 of D, in cm²/s": {"100 °C": {"r²SCAN": -24.0, "PBEsol": -27.6, "RPBE": -22.4, "spread": 5.2}, "300 °C": {"r²SCAN": -17.3, "PBEsol": -19.6, "RPBE": -16.4, "spread": 3.2}, "400 °C": {"r²SCAN": -15.5, "PBEsol": -17.4, "RPBE": -14.7, "spread": 2.7}}}, "Si": {"set mainly, in r²SCAN at 300 °C, by the": "Si antisite with a vacancy", "activation energy, eV": {"r²SCAN": 1.4, "PBEsol": 1.68, "RPBE": 1.26, "spread": "0.42 eV, or 29% of their mean size"}, "r²SCAN prefactor, cm²/s": 5e-06, "r²SCAN activation volume, in atoms' volumes": 0.85, "log10 of D, in cm²/s": {"100 °C": {"r²SCAN": -24.3, "PBEsol": -27.9, "RPBE": -22.7, "spread": 5.2}, "300 °C": {"r²SCAN": -17.6, "PBEsol": -19.9, "RPBE": -16.7, "spread": 3.2}, "400 °C": {"r²SCAN": -15.8, "PBEsol": -17.7, "RPBE": -15.1, "spread": 2.6}}}, "whole formula units": {"set mainly, in r²SCAN at 300 °C, by the": "Rh vacancy", "activation energy, eV": {"r²SCAN": 2.04, "PBEsol": 2.34, "RPBE": 1.88, "spread": "0.46 eV, or 22% of their mean size"}, "r²SCAN prefactor, cm²/s": 0.003, "r²SCAN activation volume, in atoms' volumes": 0.9, "log10 of D, in cm²/s": {"100 °C": {"r²SCAN": -30.1, "PBEsol": -34.3, "RPBE": -27.9, "spread": 6.4}, "300 °C": {"r²SCAN": -20.4, "PBEsol": -23.2, "RPBE": -19.1, "spread": 4.1}, "400 °C": {"r²SCAN": -17.8, "PBEsol": -20.2, "RPBE": -16.6, "spread": 3.6}}}}}}, "for reference, copper, calculated alike": {"set mainly, in r²SCAN at 300 °C, by the": "Cu vacancy", "activation energy, eV": {"r²SCAN": 1.96, "PBEsol": 2.07, "RPBE": 1.68, "spread": "0.39 eV, or 20% of their mean size"}, "r²SCAN prefactor, cm²/s": 0.05, "r²SCAN activation volume, in atoms' volumes": 0.83, "log10 of D, in cm²/s": {"100 °C": {"r²SCAN": -27.8, "PBEsol": -29.3, "RPBE": -24.1, "spread": 5.2}, "300 °C": {"r²SCAN": -18.6, "PBEsol": -19.5, "RPBE": -16.1, "spread": 3.4}, "400 °C": {"r²SCAN": -16.0, "PBEsol": -16.8, "RPBE": -13.9, "spread": 2.9}}}, "doubts": ["Some of these results are doubtful; see the notes after them."], "notes_on_the_results": {"doubts": ["For the Rh antisite with a vacancy: The potential's search left paths untried or unsettled that might be lower.", "For the divacancy: The potential's search left paths untried or unsettled that might be lower."]}}